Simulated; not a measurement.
{"material": "Pnma LaInO₃(100) on Pca2₁ Bi₂MoO₆(100)", "family": "junctions of semiconductors and insulators", "design": {"substrate": "Bi2MoO6", "film": "LaInO3", "fit": 1}, "method": "One abrupt interface between two stoichiometric slabs in vacuum, at 0 K, with the film strained to the substrate. Indices are on the axes of each space group's standard setting. Each crystal was relaxed beforehand in r²SCAN+rVV10 in VASP. The learned potential PET-MAD ranked its faces and endings, and with D3 chose the arrangement, and but for magnetic metals and some other magnets set the film's thinning and inner displacements and each slab's far face, which DFT holds as they are. r²SCAN+rVV10 in our DFT code (PAW, 480 eV, dipole correction) relaxed up to 6 Å on each side of the interface, and the same atoms of each slab alone, for up to three pairs of endings. The values are those of the pair with the highest work of separation less the cost of its two cuts, which is the potential's less what the bare slabs gain in DFT. Band edges are those of the unstrained bulk crystals in HSE06, plus any spin–orbit shift from r²SCAN in VASP, lined up by the atoms' potentials in each slab's middle, and followed to the interface along any field there.", "check_against_measurements": {"summary": "The valence offsets were compared with published measurements on 103 pairs, whatever face was measured, and the conduction offsets on 40, many of them derived from measured gaps. They were 0.91 and 0.93 eV off (root mean square). Half of the valence offsets were within 0.38 eV, but 19 missed by over 1 eV, and the worst by 3.9 eV. Sorted afterwards, those with a face that is said to be made neutral by a partly filled plane, or with a warning of a field, did no better than predicting no change, and those with a gap of over 6 eV were about 1.2 eV off. The work and the dipole are unchecked. About a fifth of the library was added after this comparison: most of its magnets, ordered alloys and semimetals, every crystal of over 24 atoms, and those with Pr, Nd or a noble gas.", "properties": {"valence offset": {"bar": "missed, with a mean error in a change of 0.92 eV, against a bar of 0.35 and 1.76 for predicting no change", "least_change_taken_as_resolved": "0.95 eV"}, "conduction offset": {"bar": "missed, with a mean error in a change of 0.70 eV, against a bar of 0.35 and 1.42 for predicting no change", "least_change_taken_as_resolved": "0.95 eV"}}}, "warnings": ["Only those faces of Bi₂MoO₆ that have small cells were tried, so it may have one of lower energy.", "Nothing tests how far the two crystals would react in time, or whether this interface could be grown. Other faces, endings or oxygen contents can give very different values."], "caution": "Some of these results are doubtful; see the notes after them.", "substrate": {"formula": "Bi2MoO6", "space_group": "Pca2_1", "lattice_lengths_A": [5.474, 16.184, 5.473], "face": "(100)", "cells_in_the_ending": 1, "outer_planes_before_relaxing": "O₃, O at 0.6 Å, Bi₂O₂ at 1.4 Å, Bi₂Mo₂ at 1.7 Å (the cut goes through a plane of O₆, and leaves it partly filled, with O₃)", "on_the_relaxed_bare_face": "each element's outermost atom lies at a depth of 0.0 Å for O, 0.9 Å for Bi and 1.2 Å for Mo", "hse06_gap_eV": 3.05, "r2scan_rvv10_gap_without_spin_orbit_coupling_eV": 2.25, "spin_orbit_coupling_included": true, "bare_ionisation_energy_eV": 7.82, "bare_electron_affinity_eV": 4.78}, "film": {"formula": "LaInO3", "space_group": "Pnma", "lattice_lengths_A": [5.941, 8.227, 5.723], "face": "(100)", "cells_in_the_ending": 1, "outer_planes_before_relaxing": "O₂, LaO at 0.9 Å, In₂O at 1.3 Å, La at 1.5 Å", "on_the_relaxed_bare_face": "each element's outermost atom lies at a depth of 0.0 Å for O, 0.5 Å for La and 1.0 Å for In", "note": "The lattice lengths are the unstrained crystal's, and the bare levels the strained film's.", "hse06_gap_eV": 4.35, "r2scan_rvv10_gap_without_spin_orbit_coupling_eV": 3.51, "spin_orbit_coupling_included": true, "bare_ionisation_energy_eV": 6.86, "bare_electron_affinity_eV": 2.51}, "fit": "2 cells of LaInO₃(100) on 1 of Bi₂MoO₆(100), with [001] along [001], in 88.6 Å² and 266 atoms; the film is strained by −1.6% and −4.4% in the plane and +3.2% along its normal", "values": {"valence_offset_eV": 0.13, "conduction_offset_eV": 1.44, "work_of_separation_J_per_m2": 1.53, "shortest_distance_across_A": 2.06, "interface_dipole_eV": -0.83, "alignment": "between types I and II, as the two valence edges are nearly level"}, "standard_errors": {"work_of_separation_J_per_m2": 0.03, "valence_offset_eV": 0.1, "conduction_offset_eV": 0.1, "interface_dipole_eV": 0.07}, "definitions": {"valence_offset_eV": "The film's valence edge less the substrate's.", "conduction_offset_eV": "The film's conduction edge less the substrate's.", "work_of_separation_J_per_m2": "The energy to part the interface into two relaxed slabs, with the film still strained.", "shortest_distance_across_A": "The shortest distance between an atom of the substrate and one of the film.", "interface_dipole_eV": "How far joining raises the film's levels against the substrate's, from where a common vacuum level puts them.", "standard_errors": "Rough allowances for tied endings, a field in a slab, charge in r²SCAN's bands or a semimetal's gap on the k-mesh. They aren't statistical, and leave out the method's own error."}, "search": ["the learned potential PET-MAD, with D3's dispersion, relaxed 48 placings of 3 pairs of endings, and has a work of separation of 1.52 J/m² for this one", "Bi₂MoO₆ ends, before relaxing and in one cell of its face, in O₃, O at 0.6 Å, Bi₂O₂ at 1.4 Å, Bi₂Mo₂ at 1.7 Å (the cut goes through a plane of O₆, and leaves it partly filled, with O₃)", "LaInO₃ ends, before relaxing and in one cell of its face, in O₂, LaO at 0.9 Å, In₂O at 1.3 Å, La at 1.5 Å"], "other_endings": ["in the same DFT with Bi₂MoO₆ ending in another arrangement of the same planes, which ranks 0.06 J/m² behind: valence offset −0.07 eV, conduction offset +1.24 eV, dipole −0.97 eV and work of separation 1.48 J/m², with a bare ionisation energy of 7.75 eV for Bi₂MoO₆ and O–Mo nearest across (its joined cell's furthest atom, of O, moved 1.59 Å; less sure, for a rearranged joined cell and the start of a reaction or of mixing)", "in the same DFT with Bi₂MoO₆ ending in O, BiO at 0.8 Å, BiMoO at 1.2 Å, O₅ at 2.4 Å (the cut goes through a plane of O₄, and leaves it partly filled, with O), which ranks 0.47 J/m² behind: valence offset −0.14 eV, conduction offset +1.16 eV, dipole −0.11 eV and work of separation 0.97 J/m², with a bare ionisation energy of 6.83 eV for Bi₂MoO₆ and In–O nearest across (its joined cell's furthest atom, of O, moved 2.34 Å; less sure, for a rearranged joined cell)", "another pair of endings ties with the first, in this ranking or in the potential's alone, so its values could have come first"], "bonding": "shortest distance across 2.06 Å (O–Mo, the film's atom first); contacts within 1.17 times their covalent radii and 0.7 Å of both atoms' shortest: O–Mo 1.1 per nm² at 2.06 Å, O–Bi 2.3 per nm² at 2.16–2.25 Å, In–O 4.5 per nm² at 2.18–2.24 Å, La–O 5.6 per nm² at 2.52–2.94 Å", "structure": {"cell_A": [[5.473, 0.0, 0.0], [0.0, 16.184, 0.0], [0.0, 0.0, 53.76]], "symbols": "O O O O O O Bi Bi Mo Mo Bi Bi O O O O O O O O O O O O Bi Bi Mo Mo Bi Bi O O O O O O O O O O O O Bi Bi Mo Mo Bi Bi O O O O O O O O O O O O Bi Bi Mo Mo Bi Bi O O O O O O O O O O O O Bi Bi Mo Mo Bi Bi O O O O O O O O O O O O Bi Bi Mo Mo Bi Bi O O O O O O O O O O O O Bi Bi Mo Mo Bi Bi O O O O O O O O La O In In O La O O O O La O In In O La O O O O La O In In O La O O O O La O In In O La O O O O La O In In O La O O O O La O In In O La O O O O La O In In O La O O O O La O In In O La O O O O La O In In O La O O O O La O In In O La O O O O La O In In O La O O O O La O In In O La O O O O La O In In O La O O O O La O In In O La O O", "substrate_atoms": 126, "positions_from_the_learned_potential_A": [[1.39, 3.94, 6.7], [0.9, 16.09, 6.81], [3.59, 8.0, 6.78], [3.85, 11.9, 7.16], [0.73, 13.33, 7.12], [3.81, 5.18, 7.39], [2.24, 14.82, 7.68], [5.08, 6.89, 7.61], [2.51, 4.05, 7.98], [5.3, 12.09, 8.07], [2.87, 9.38, 8.27], [0.13, 1.26, 8.27], [0.44, 10.42, 8.24], [2.94, 2.34, 8.32], [1.53, 4.75, 9.3], [1.91, 12.65, 9.32], [1.55, 16.08, 9.38], [4.35, 7.99, 9.36], [1.62, 8.06, 9.48], [4.31, 16.15, 9.44], [4.7, 12.69, 9.64], [4.22, 4.33, 9.86], [0.61, 2.37, 10.36], [3.39, 10.49, 10.35], [2.8, 1.18, 10.7], [0.12, 9.24, 10.74], [2.81, 12.21, 10.77], [0.11, 4.09, 10.89], [2.71, 6.74, 10.94], [5.45, 14.88, 10.97], [0.56, 5.87, 11.31], [3.24, 13.93, 11.31], [1.5, 11.82, 11.88], [2.05, 3.77, 11.97], [1.56, 0.03, 12.14], [4.35, 8.11, 12.14], [1.61, 8.12, 12.25], [4.28, 0.02, 12.26], [4.77, 3.78, 12.45], [4.2, 11.85, 12.54], [0.51, 13.89, 13.2], [3.34, 5.83, 13.27], [2.75, 14.92, 13.46], [0.08, 6.83, 13.48], [2.84, 4.06, 13.53], [0.1, 12.13, 13.62], [2.81, 9.36, 13.67], [0.02, 1.27, 13.69], [0.6, 10.36, 13.88], [3.25, 2.29, 13.95], [1.47, 4.33, 14.61], [2.03, 12.4, 14.71], [1.55, 16.16, 14.89], [4.35, 8.06, 14.9], [1.61, 8.06, 14.98], [4.28, 16.16, 14.99], [4.77, 12.4, 15.18], [4.2, 4.33, 15.28], [0.51, 2.29, 15.94], [3.34, 10.36, 16.01], [2.75, 1.27, 16.2], [0.08, 9.36, 16.22], [2.84, 12.13, 16.27], [0.1, 4.06, 16.36], [2.81, 6.83, 16.41], [0.02, 14.92, 16.43], [0.6, 5.83, 16.62], [3.25, 13.89, 16.68], [1.47, 11.85, 17.35], [2.03, 3.78, 17.44], [1.55, 0.02, 17.63], [4.35, 8.12, 17.64], [1.61, 8.12, 17.72], [4.28, 0.02, 17.73], [4.77, 3.78, 17.92], [4.2, 11.85, 18.02], [0.51, 13.89, 18.68], [3.34, 5.83, 18.75], [2.75, 14.92, 18.94], [0.08, 6.83, 18.95], [2.84, 4.06, 19.0], [0.1, 12.13, 19.1], [2.81, 9.36, 19.15], [0.02, 1.27, 19.16], [0.6, 10.36, 19.35], [3.25, 2.29, 19.42], [1.47, 4.33, 20.08], [2.03, 12.4, 20.18], [1.55, 16.11, 20.43], [4.34, 8.06, 20.36], [1.58, 8.09, 20.5], [4.32, 16.16, 20.55], [4.8, 12.44, 20.67], [4.22, 4.36, 20.86], [0.65, 2.31, 21.33], [3.34, 10.34, 21.34], [2.73, 1.21, 21.68], [0.01, 9.48, 21.58], [2.91, 12.17, 21.71], [5.45, 3.85, 22.0], [2.85, 6.85, 21.79], [5.38, 14.86, 22.03], [0.83, 5.36, 22.48], [3.32, 13.9, 22.19], [1.68, 11.87, 22.91], [1.73, 3.19, 23.69], [1.41, 0.11, 23.41], [4.29, 8.19, 23.0], [1.61, 7.97, 23.37], [4.19, 16.15, 23.34], [4.52, 2.94, 23.28], [4.45, 11.62, 23.22], [0.27, 13.7, 24.36], [3.83, 5.35, 23.56], [2.45, 15.07, 24.84], [0.11, 7.06, 24.66], [2.75, 4.34, 24.55], [5.34, 11.99, 24.76], [2.91, 9.6, 24.11], [5.26, 1.22, 24.68], [0.75, 10.38, 24.94], [3.53, 3.45, 25.9], [1.81, 5.66, 25.25], [3.34, 8.66, 25.92], [3.48, 0.51, 25.87], [3.8, 11.79, 25.72], [2.57, 0.04, 47.06], [2.57, 3.79, 47.06], [1.78, 14.05, 46.52], [5.07, 1.92, 46.47], [4.39, 3.84, 46.06], [4.39, 16.17, 46.06], [4.12, 14.05, 46.09], [1.82, 1.92, 45.89], [0.68, 15.59, 44.97], [0.68, 12.52, 44.97], [3.49, 0.3, 44.17], [3.49, 3.53, 44.17], [4.6, 14.05, 43.51], [1.11, 1.91, 43.43], [1.7, 3.92, 43.09], [1.71, 16.09, 43.09], [2.3, 14.05, 42.85], [4.35, 1.91, 42.65], [5.47, 15.61, 41.89], [5.47, 12.49, 41.89], [2.73, 0.36, 41.2], [2.73, 3.47, 41.2], [1.61, 14.05, 40.41], [5.06, 1.91, 40.3], [4.45, 3.94, 40.01], [4.45, 16.08, 40.02], [3.84, 14.05, 39.73], [1.83, 1.91, 39.62], [0.7, 15.61, 38.83], [0.7, 12.49, 38.83], [3.44, 0.35, 38.14], [3.44, 3.47, 38.14], [4.57, 14.05, 37.35], [1.11, 1.91, 37.23], [1.72, 3.94, 36.95], [1.72, 16.07, 36.95], [2.33, 14.05, 36.67], [4.34, 1.91, 36.55], [5.47, 15.61, 35.76], [5.47, 12.49, 35.76], [2.73, 0.36, 35.07], [2.73, 3.47, 35.07], [1.61, 14.05, 34.28], [5.06, 1.91, 34.17], [4.45, 3.94, 33.88], [4.45, 16.08, 33.89], [3.84, 14.05, 33.6], [1.83, 1.91, 33.49], [0.7, 15.61, 32.7], [0.7, 12.49, 32.7], [3.45, 0.33, 32.03], [3.42, 3.44, 32.07], [4.56, 14.07, 31.24], [1.14, 1.9, 31.11], [1.75, 3.94, 30.83], [1.73, 16.08, 30.82], [2.32, 14.04, 30.56], [4.36, 1.9, 30.42], [0.03, 15.56, 29.6], [5.43, 12.52, 29.69], [2.76, 0.32, 28.97], [2.87, 3.38, 29.05], [1.58, 14.03, 28.2], [5.05, 1.82, 28.02], [4.54, 3.97, 27.85], [4.5, 16.01, 27.72], [3.77, 14.1, 27.48], [1.89, 1.93, 27.43], [0.92, 15.81, 26.41], [0.76, 12.37, 26.65], [2.57, 8.13, 47.06], [2.57, 11.88, 47.06], [1.78, 5.96, 46.52], [5.07, 10.01, 46.47], [4.39, 11.93, 46.06], [4.39, 8.08, 46.06], [4.12, 5.96, 46.09], [1.82, 10.01, 45.89], [0.68, 7.49, 44.97], [0.68, 4.43, 44.97], [3.49, 8.39, 44.17], [3.49, 11.62, 44.17], [4.6, 5.96, 43.51], [1.11, 10.01, 43.43], [1.7, 12.02, 43.09], [1.71, 8.0, 43.09], [2.3, 5.96, 42.85], [4.35, 10.01, 42.65], [5.47, 7.52, 41.89], [5.47, 4.4, 41.89], [2.73, 8.45, 41.2], [2.73, 11.57, 41.2], [1.61, 5.96, 40.41], [5.06, 10.01, 40.3], [4.45, 12.03, 40.01], [4.45, 7.98, 40.02], [3.84, 5.96, 39.73], [1.83, 10.01, 39.62], [0.7, 7.52, 38.83], [0.7, 4.4, 38.83], [3.44, 8.45, 38.14], [3.44, 11.57, 38.14], [4.57, 5.96, 37.35], [1.11, 10.01, 37.23], [1.72, 12.03, 36.95], [1.72, 7.98, 36.95], [2.33, 5.96, 36.67], [4.34, 10.01, 36.55], [5.47, 7.52, 35.76], [5.47, 4.4, 35.76], [2.73, 8.45, 35.07], [2.73, 11.57, 35.07], [1.61, 5.96, 34.28], [5.06, 10.01, 34.17], [4.45, 12.03, 33.88], [4.45, 7.98, 33.89], [3.84, 5.96, 33.6], [1.83, 10.01, 33.49], [0.7, 7.52, 32.7], [0.7, 4.4, 32.7], [3.4, 8.46, 32.04], [3.43, 11.57, 32.03], [4.56, 5.98, 31.2], [1.1, 10.02, 31.13], [1.71, 12.02, 30.83], [1.7, 7.99, 30.79], [2.31, 5.97, 30.49], [4.32, 9.99, 30.41], [5.4, 7.59, 29.68], [5.45, 4.34, 29.78], [2.68, 8.54, 28.94], [2.66, 11.65, 28.9], [1.62, 5.97, 28.05], [4.98, 10.07, 28.09], [4.43, 12.13, 27.83], [4.37, 8.02, 27.74], [3.89, 5.96, 27.62], [1.7, 10.05, 27.3], [0.69, 7.8, 26.66], [0.93, 4.03, 27.02]], "relaxed_positions_A": [[1.39, 3.94, 6.7], [0.9, 16.09, 6.81], [3.59, 8.0, 6.78], [3.85, 11.9, 7.16], [0.73, 13.33, 7.12], [3.81, 5.18, 7.39], [2.24, 14.82, 7.68], [5.08, 6.89, 7.61], [2.51, 4.05, 7.98], [5.3, 12.09, 8.07], [2.87, 9.38, 8.27], [0.13, 1.26, 8.27], [0.44, 10.42, 8.24], [2.94, 2.34, 8.32], [1.53, 4.75, 9.3], [1.91, 12.65, 9.32], [1.55, 16.08, 9.38], [4.35, 7.99, 9.36], [1.62, 8.06, 9.48], [4.31, 16.15, 9.44], [4.7, 12.69, 9.64], [4.22, 4.33, 9.86], [0.61, 2.37, 10.36], [3.39, 10.49, 10.35], [2.8, 1.18, 10.7], [0.12, 9.24, 10.74], [2.81, 12.21, 10.77], [0.11, 4.09, 10.89], [2.71, 6.74, 10.94], [5.45, 14.88, 10.97], [0.56, 5.87, 11.31], [3.24, 13.93, 11.31], [1.5, 11.82, 11.88], [2.05, 3.77, 11.97], [1.56, 0.03, 12.14], [4.35, 8.11, 12.14], [1.61, 8.12, 12.25], [4.28, 0.02, 12.26], [4.77, 3.78, 12.45], [4.2, 11.85, 12.54], [0.51, 13.89, 13.2], [3.34, 5.83, 13.27], [2.75, 14.92, 13.46], [0.08, 6.83, 13.48], [2.84, 4.06, 13.53], [0.1, 12.13, 13.62], [2.81, 9.36, 13.67], [0.02, 1.27, 13.69], [0.6, 10.36, 13.88], [3.25, 2.29, 13.95], [1.47, 4.33, 14.61], [2.03, 12.4, 14.71], [1.55, 16.16, 14.89], [4.35, 8.06, 14.9], [1.61, 8.06, 14.98], [4.28, 16.16, 14.99], [4.77, 12.4, 15.18], [4.2, 4.33, 15.28], [0.51, 2.29, 15.94], [3.34, 10.36, 16.01], [2.75, 1.27, 16.2], [0.08, 9.36, 16.22], [2.84, 12.13, 16.27], [0.1, 4.06, 16.36], [2.81, 6.83, 16.41], [0.02, 14.92, 16.43], [0.6, 5.83, 16.62], [3.25, 13.89, 16.68], [1.47, 11.85, 17.35], [2.03, 3.78, 17.44], [1.55, 0.02, 17.63], [4.35, 8.12, 17.64], [1.61, 8.12, 17.72], [4.28, 0.02, 17.73], [4.77, 3.78, 17.92], [4.2, 11.85, 18.02], [0.51, 13.89, 18.68], [3.34, 5.83, 18.75], [2.75, 14.92, 18.94], [0.08, 6.83, 18.95], [2.84, 4.06, 19.0], [0.1, 12.13, 19.1], [2.81, 9.36, 19.15], [0.02, 1.27, 19.16], [0.6, 10.36, 19.35], [3.25, 2.29, 19.42], [1.47, 4.33, 20.08], [2.03, 12.4, 20.18], [1.51, 16.12, 20.4], [4.34, 8.04, 20.37], [1.57, 8.08, 20.48], [4.28, 16.16, 20.52], [4.79, 12.43, 20.65], [4.21, 4.44, 20.81], [0.44, 2.39, 21.53], [3.34, 10.32, 21.33], [2.71, 1.16, 21.74], [0.01, 9.43, 21.61], [2.89, 12.16, 21.73], [5.25, 3.93, 22.13], [2.85, 6.82, 21.82], [5.37, 14.84, 22.03], [0.9, 5.27, 22.5], [3.3, 13.89, 22.17], [1.63, 11.86, 22.88], [1.55, 3.14, 23.93], [1.38, 0.06, 23.36], [4.31, 8.12, 23.04], [1.59, 7.95, 23.33], [4.15, 16.15, 23.25], [4.19, 2.85, 23.37], [4.42, 11.63, 23.2], [0.23, 13.71, 24.28], [3.94, 5.19, 23.34], [2.38, 15.02, 24.85], [0.2, 6.9, 24.65], [2.83, 4.2, 24.49], [5.35, 11.98, 24.75], [2.92, 9.56, 24.11], [5.17, 1.24, 24.63], [0.76, 10.37, 24.9], [3.59, 3.42, 25.89], [2.13, 5.72, 25.07], [3.34, 8.68, 25.92], [3.45, 0.51, 25.82], [3.8, 11.74, 25.69], [2.61, 0.06, 47.0], [2.61, 3.81, 47.0], [1.82, 14.07, 46.47], [5.11, 1.94, 46.41], [4.44, 3.86, 46.0], [4.44, 16.19, 46.0], [4.16, 14.07, 46.04], [1.86, 1.94, 45.83], [0.72, 15.61, 44.91], [0.72, 12.54, 44.91], [3.54, 0.32, 44.11], [3.53, 3.55, 44.11], [4.64, 14.07, 43.45], [1.16, 1.93, 43.37], [1.75, 3.94, 43.04], [1.75, 16.11, 43.04], [2.35, 14.07, 42.79], [4.39, 1.93, 42.59], [5.51, 15.63, 41.83], [5.51, 12.51, 41.83], [2.78, 0.38, 41.15], [2.78, 3.49, 41.15], [1.65, 14.07, 40.35], [5.11, 1.93, 40.24], [4.5, 3.96, 39.96], [4.5, 16.1, 39.96], [3.89, 14.07, 39.67], [1.87, 1.93, 39.56], [0.74, 15.63, 38.77], [0.75, 12.51, 38.77], [3.48, 0.37, 38.08], [3.48, 3.49, 38.08], [4.61, 14.07, 37.29], [1.15, 1.93, 37.17], [1.76, 3.96, 36.89], [1.76, 16.1, 36.89], [2.37, 14.07, 36.61], [4.39, 1.94, 36.49], [5.51, 15.63, 35.7], [5.51, 12.51, 35.71], [2.78, 0.38, 35.02], [2.78, 3.49, 35.02], [1.65, 14.07, 34.23], [5.11, 1.93, 34.11], [4.5, 3.96, 33.83], [4.5, 16.1, 33.83], [3.89, 14.07, 33.54], [1.87, 1.93, 33.43], [0.74, 15.63, 32.64], [0.75, 12.51, 32.64], [3.5, 0.35, 31.95], [3.48, 3.47, 31.98], [4.6, 14.09, 31.2], [1.18, 1.93, 31.03], [1.79, 3.97, 30.78], [1.77, 16.1, 30.77], [2.35, 14.07, 30.51], [4.4, 1.93, 30.35], [0.06, 15.58, 29.53], [5.48, 12.55, 29.61], [2.78, 0.35, 28.9], [2.89, 3.44, 28.95], [1.6, 14.06, 28.18], [5.08, 1.85, 27.91], [4.61, 4.01, 27.78], [4.51, 16.03, 27.68], [3.78, 14.11, 27.38], [1.92, 1.98, 27.35], [0.92, 15.78, 26.38], [0.76, 12.42, 26.55], [2.61, 8.15, 47.0], [2.61, 11.9, 47.0], [1.82, 5.98, 46.47], [5.11, 10.03, 46.41], [4.44, 11.95, 46.0], [4.44, 8.1, 46.0], [4.16, 5.98, 46.04], [1.86, 10.03, 45.83], [0.72, 7.51, 44.91], [0.72, 4.45, 44.91], [3.54, 8.41, 44.11], [3.53, 11.64, 44.11], [4.64, 5.98, 43.45], [1.16, 10.03, 43.37], [1.75, 12.04, 43.04], [1.75, 8.02, 43.04], [2.35, 5.98, 42.79], [4.39, 10.03, 42.59], [5.51, 7.54, 41.83], [5.51, 4.42, 41.83], [2.78, 8.47, 41.15], [2.78, 11.59, 41.15], [1.65, 5.98, 40.35], [5.11, 10.03, 40.24], [4.5, 12.05, 39.96], [4.5, 8.0, 39.96], [3.89, 5.98, 39.67], [1.87, 10.03, 39.56], [0.74, 7.54, 38.77], [0.75, 4.42, 38.77], [3.48, 8.47, 38.08], [3.48, 11.59, 38.08], [4.61, 5.98, 37.29], [1.15, 10.03, 37.17], [1.76, 12.05, 36.89], [1.76, 8.0, 36.89], [2.37, 5.98, 36.61], [4.39, 10.03, 36.49], [5.51, 7.54, 35.7], [5.51, 4.42, 35.71], [2.78, 8.47, 35.02], [2.78, 11.59, 35.02], [1.65, 5.98, 34.23], [5.11, 10.03, 34.11], [4.5, 12.05, 33.83], [4.5, 8.0, 33.83], [3.89, 5.98, 33.54], [1.87, 10.03, 33.43], [0.74, 7.54, 32.64], [0.75, 4.42, 32.64], [3.46, 8.46, 31.96], [3.48, 11.59, 31.95], [4.61, 5.99, 31.16], [1.14, 10.03, 31.04], [1.75, 12.04, 30.78], [1.74, 8.0, 30.74], [2.37, 5.99, 30.41], [4.37, 10.0, 30.36], [5.45, 7.61, 29.6], [5.51, 4.36, 29.69], [2.72, 8.54, 28.87], [2.68, 11.67, 28.84], [1.72, 5.97, 27.97], [5.02, 10.1, 28.02], [4.44, 12.15, 27.78], [4.43, 8.03, 27.69], [3.97, 5.98, 27.49], [1.74, 10.07, 27.27], [0.73, 7.77, 26.55], [0.97, 4.11, 26.83]], "largest_force_eV_per_A": 0.074}, "notes_on_the_results": {"warnings": ["Bi₂MoO₆'s bare levels, and so the dipole, are those of its partly filled plane, and may be far from a real surface's. So may the line-up, where the crystals hardly bond.", "The joined cell has rearranged, moving an atom of O in Bi₂MoO₆ by 1.8 Å, and another search could end elsewhere.", "The crystals have begun to react or mix, and the values include that. These atoms have lost at least half of their shortest bonds to their own crystal, and are bonded to the other: 1 O of Bi₂MoO₆ (from Bi to In).", "Alone, the slab of Bi₂MoO₆ has rearranged, moving an atom of O by 2.8 Å. Its bare levels are that slab's, and the work is measured against it."]}, "run_times": ["structure search with the learned potential PET-MAD and D3 (266 atoms): 1,450 s on 16 vCPUs (AMD EPYC).", "r²SCAN+rVV10 potentials and edges of a bulk crystal in our DFT code, 2 runs (20 to 36 atoms): 11 to 13 s each on 16 vCPUs (AMD EPYC).", "HSE06 band edges of a bulk crystal in our DFT code, 2 runs (20 to 36 atoms): 16 to 47 s each on 60 vCPUs (AMD EPYC).", "r²SCAN+rVV10 relaxation of a slab in our DFT code, 3 runs (266 atoms): 1,206 to 2,868 s each on 60 vCPUs (AMD EPYC).", "r²SCAN+rVV10 single point of a slab in our DFT code, 3 runs (266 atoms): 281 to 398 s each on 60 vCPUs (AMD EPYC, Intel Xeon).", "r²SCAN+rVV10 relaxation of a slab in our DFT code, 4 runs (126 to 140 atoms): 145 to 263 s each on 16 vCPUs (AMD EPYC, Intel Xeon).", "r²SCAN+rVV10 single point of a slab in our DFT code, 4 runs (126 to 140 atoms): 63 to 130 s each on 16 vCPUs (AMD EPYC)."]}